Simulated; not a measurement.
{"series": "Ordered monolayers: R = 12,12,12-trifluorododecyl; bare Co(0001); 4.76 molecules per nm²", "what_changes": "the head", "about": "These values are gathered from the members' own records, and the series may have further members that aren't given here. A pair of members is compared in the methods that have both. The methods disagree on it if two put it in opposite orders, each by more than any stated margin, and it's otherwise too close to tell if one is within that margin. Signs are counted likewise. A percentage is null where the mean size is within the margin. Agreement between methods doesn't show that they're right.", "quantities": [{"quantity": "the energy of the equation, per molecule, in eV", "methods_and_checks": ["Plane-wave PAW DFT in VASP 6.6.1, at 0 K with no vibrations. rev-vdW-DF2 relaxed the structures, and r²SCAN+rVV10, optB88-vdW and BEEF-vdW are single points on those. These calculations missed our marks against measured monolayers, as their changes of work function are off by 69 to 87%, mostly too negative, and their energies are unchecked. A second, harder search of 55 random layers found a packing over 0.1 eV lower for 3 of them, by up to 0.3 eV (16%). It moved their changes of work function, which depend strongly on the packing, by about 0.14 eV (12%) on average, and by up to 1.6 eV."], "members": [{"member": "R–COOH → RCOO* + ½ H₂", "rev-vdW-DF2": -1.95, "r²SCAN+rVV10": -2.05, "optB88-vdW": -2.5, "BEEF-vdW": -1.47}, {"member": "R–PO(OH)₂ → RPO₃H* + ½ H₂", "rev-vdW-DF2": -2.56, "r²SCAN+rVV10": -2.8, "optB88-vdW": -3.15, "BEEF-vdW": -1.77}, {"member": "R–SH → RS* + ½ H₂", "rev-vdW-DF2": -2.67, "r²SCAN+rVV10": -2.7, "optB88-vdW": -3.05, "BEEF-vdW": -1.99}], "agreement": {"margin": 0.1, "all methods": {"on_each_member's_sign": {"agree": 3, "disagree": 0}, "on_each_pair's_order": {"agree": 2, "disagree": 0, "too_close_to_tell": 1}}, "r²SCAN+rVV10 against rev-vdW-DF2": {"on_each_member's_sign": {"agree": 3, "disagree": 0}, "on_each_pair's_order": {"agree": 2, "disagree": 0, "too_close_to_tell": 1}, "mean_difference": -0.123, "mean_absolute_difference_as_percent_of_the_mean_size": 5.2, "mean_absolute_difference_in_changes_between_members_as_percent_of_their_mean_size": 29.2}, "optB88-vdW against rev-vdW-DF2": {"on_each_member's_sign": {"agree": 3, "disagree": 0}, "on_each_pair's_order": {"agree": 2, "disagree": 0, "too_close_to_tell": 1}, "mean_difference": -0.507, "mean_absolute_difference_as_percent_of_the_mean_size": 21.2, "mean_absolute_difference_in_changes_between_members_as_percent_of_their_mean_size": 29.2}, "BEEF-vdW against rev-vdW-DF2": {"on_each_member's_sign": {"agree": 3, "disagree": 0}, "on_each_pair's_order": {"agree": 3, "disagree": 0}, "mean_difference": 0.65, "mean_absolute_difference_as_percent_of_the_mean_size": 27.2, "mean_absolute_difference_in_changes_between_members_as_percent_of_their_mean_size": 43.1}}}, {"quantity": "the change of work function, in eV", "methods_and_checks": ["Plane-wave PAW DFT in VASP 6.6.1, at 0 K with no vibrations. rev-vdW-DF2 relaxed the structures, and r²SCAN+rVV10, optB88-vdW and BEEF-vdW are single points on those. These calculations missed our marks against measured monolayers, as their changes of work function are off by 69 to 87%, mostly too negative, and their energies are unchecked. A second, harder search of 55 random layers found a packing over 0.1 eV lower for 3 of them, by up to 0.3 eV (16%). It moved their changes of work function, which depend strongly on the packing, by about 0.14 eV (12%) on average, and by up to 1.6 eV."], "members": [{"member": "R–COOH → RCOO* + ½ H₂", "rev-vdW-DF2": -0.03, "r²SCAN+rVV10": -0.05, "optB88-vdW": 0.04, "BEEF-vdW": 0.2}, {"member": "R–PO(OH)₂ → RPO₃H* + ½ H₂", "rev-vdW-DF2": -0.47, "r²SCAN+rVV10": -0.52, "optB88-vdW": -0.41, "BEEF-vdW": -0.26}, {"member": "R–SH → RS* + ½ H₂", "rev-vdW-DF2": -0.25, "r²SCAN+rVV10": -0.29, "optB88-vdW": -0.2, "BEEF-vdW": -0.05}], "agreement": {"margin": 0.3, "all methods": {"on_each_member's_sign": {"agree": 0, "disagree": 0, "too_close_to_tell": 3}, "on_each_pair's_order": {"agree": 1, "disagree": 0, "too_close_to_tell": 2}}, "r²SCAN+rVV10 against rev-vdW-DF2": {"on_each_member's_sign": {"agree": 1, "disagree": 0, "too_close_to_tell": 2}, "on_each_pair's_order": {"agree": 1, "disagree": 0, "too_close_to_tell": 2}, "mean_difference": -0.0367, "mean_absolute_difference_as_percent_of_the_mean_size": null, "mean_absolute_difference_in_changes_between_members_as_percent_of_their_mean_size": null}, "optB88-vdW against rev-vdW-DF2": {"on_each_member's_sign": {"agree": 1, "disagree": 0, "too_close_to_tell": 2}, "on_each_pair's_order": {"agree": 1, "disagree": 0, "too_close_to_tell": 2}, "mean_difference": 0.06, "mean_absolute_difference_as_percent_of_the_mean_size": null, "mean_absolute_difference_in_changes_between_members_as_percent_of_their_mean_size": null}, "BEEF-vdW against rev-vdW-DF2": {"on_each_member's_sign": {"agree": 0, "disagree": 0, "too_close_to_tell": 3}, "on_each_pair's_order": {"agree": 1, "disagree": 0, "too_close_to_tell": 2}, "mean_difference": 0.213, "mean_absolute_difference_as_percent_of_the_mean_size": null, "mean_absolute_difference_in_changes_between_members_as_percent_of_their_mean_size": null}}}]}